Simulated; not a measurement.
{"material": "C2/m TaAs₂(100) on Pnma LaLuO₃(111)", "family": "metals on semiconductors and insulators", "design": {"substrate": "LaLuO3", "film": "TaAs2", "fit": 1}, "method": "One abrupt interface between two stoichiometric slabs in vacuum, at 0 K, with the film strained to the substrate. Indices are on the axes of each space group's standard setting. Each crystal was relaxed beforehand in r²SCAN+rVV10 in VASP. The learned potential PET-MAD ranked its faces and endings, and with D3 chose the arrangement, and but for magnetic metals and some other magnets set the film's thinning and inner displacements and each slab's far face, which DFT holds as they are. r²SCAN+rVV10 in our DFT code (PAW, 480 eV, dipole correction) relaxed up to 6 Å on each side of the interface, and the same atoms of each slab alone, for up to three pairs of endings. The values are those of the pair with the highest work of separation less the cost of its two cuts, which is the potential's less what the bare slabs gain in DFT. Band edges are those of the unstrained bulk crystals in HSE06, plus any spin–orbit shift from r²SCAN in VASP, lined up by the atoms' potentials in each slab's middle, and followed to the interface along any field there.", "check_against_measurements": {"summary": "The barriers were compared with published measurements on 249 pairs, whatever face was measured and with a pair's two barriers related by its measured gap, and were 0.45 eV off for electrons and 0.53 for holes (root mean square), with the largest misses on wide gaps. Their differences between two substrates under one metal beat predicting none, though for electrons only narrowly without the gaps of over 5 eV, but those between two metals on one substrate didn't: they were 0.44 eV off against 0.38, though 70% of those measured at 0.2 eV or more had the right sign. The works were compared with those of 62 pairs, mostly from liquid drops on ceramics or glass and then raised by 28% (the median by which the solid metals' calculated surface energies exceed their liquids' measured surface tensions), and were 0.76 J/m² too high on average, most of all on nitrides, SiC and diamond, and their differences were worse than predicting none (1.04 against 0.54 J/m²). The dipole is unchecked. Where two metals' barriers were calculated to differ by 0.65 eV or more, the measured difference was typically a third of that, so a ranking of metals is the calculation's, and may not hold in real contacts. The 25 electron barriers that were calculated at 0.6 eV or less, with 1.5 eV or more for holes, were 0.5 eV too low on average. About a fifth of the library was added after this comparison: most of its magnets, ordered alloys and semimetals, every crystal of over 24 atoms, and those with Pr, Nd or a noble gas. Eleven electron barriers with those metals, seven of them Cr's, were then 0.77 eV off, or 0.43 without Cr on BN, which was 2.2 eV too low. Three more were stopped unfinished.", "properties": {"electron barrier": {"bar": "missed, with an error in a change of substrate of 0.63 eV, against a bar of 0.40 and 1.31 for predicting no change", "least_change_taken_as_resolved": "0.65 eV"}, "hole barrier": {"bar": "missed, with an error in a change of substrate of 0.80 eV, against a bar of 0.40 and 1.71 for predicting no change", "least_change_taken_as_resolved": "0.8 eV"}}, "failed": {"a barrier's change between two metals on one substrate": "an error of 0.44 eV, against a bar of 0.40 and 0.38 for predicting no change", "work of separation": "an error in a change of 1.04 J/m², against a bar of 0.45 and 0.54 for predicting no change"}}, "known_limit": "Against measurements of liquid metals on crystals with a gap, this method's works of separation did worse than predicting no change. They are those of ideal, clean faces, and can be many times the measured ones, above all on diamond, SiC and nitrides. Where our DFT code holds a lanthanide's 4f shell in the core, it uses pslibrary's PAW files with an added f projector. That projector was set by agreement with VASP, so a repeat in VASP isn't wholly independent.", "warnings": ["The 4f electrons of Lu are held in the core, as for a trivalent atom, by pslibrary's PAW files with an added f projector that was set by agreement with VASP.", "Nothing tests how far the two crystals would react in time, or whether this interface could be grown. Other faces, endings or oxygen contents can give very different values."], "caution": "Some of these results are doubtful; see the notes after them.", "substrate": {"formula": "LaLuO3", "space_group": "Pnma", "lattice_lengths_A": [5.956, 8.295, 5.778], "face": "(111)", "cells_in_the_ending": 1, "outer_planes_before_relaxing": "LaO, O₂ at 0.4 Å, Lu₂O at 0.8 Å, O at 1.0 Å (the cut goes through a plane of La₂O, and leaves it partly filled, with LaO)", "on_the_relaxed_bare_face": "each element's outermost atom lies at a depth of 0.0 Å for La, 0.0 Å for O and 0.6 Å for Lu", "hse06_gap_eV": 6.56, "r2scan_rvv10_gap_without_spin_orbit_coupling_eV": 5.11, "spin_orbit_coupling_included": true, "bare_ionisation_energy_eV": 5.55, "bare_electron_affinity_eV": -1.01}, "film": {"formula": "TaAs2", "space_group": "C2/m", "lattice_lengths_A": [9.348, 3.406, 7.78], "face": "(100)", "cells_in_the_ending": 1, "outer_planes_before_relaxing": "As, TaAs at 0.4 Å, TaAs at 2.1 Å, As at 2.5 Å", "on_the_relaxed_bare_face": "each element's outermost atom lies at a depth of 0.0 Å for As and 0.8 Å for Ta", "note": "The lattice lengths are the unstrained crystal's, and the bare levels the strained film's.", "bare_work_function_eV": 5.08}, "fit": "3 cells of TaAs₂(100) on 1 of LaLuO₃(111), with [011] along [10-1], in 77.0 Å² and 154 atoms; the film is strained by −0.9% and −2.3% in the plane and +1.2% along its normal", "values": {"electron_barrier_eV": 3.2, "hole_barrier_eV": 3.35, "work_of_separation_J_per_m2": 1.6, "shortest_distance_across_A": 1.92, "interface_dipole_eV": 2.89}, "standard_errors": {"work_of_separation_J_per_m2": 0.02, "electron_barrier_eV": 0.34, "hole_barrier_eV": 0.34, "interface_dipole_eV": 0.26, "shortest_distance_across_A": 0.03}, "definitions": {"electron_barrier_eV": "The substrate's conduction edge less the Fermi level.", "hole_barrier_eV": "The Fermi level less the substrate's valence edge.", "work_of_separation_J_per_m2": "The energy to part the interface into two relaxed slabs, with the film still strained.", "shortest_distance_across_A": "The shortest distance between an atom of the substrate and one of the film.", "interface_dipole_eV": "How far joining raises the film's levels against the substrate's, from where a common vacuum level puts them.", "standard_errors": "Rough allowances for tied endings, a field in a slab, charge in r²SCAN's bands or a semimetal's gap on the k-mesh. They aren't statistical, and leave out the method's own error."}, "search": ["the learned potential PET-MAD, with D3's dispersion, relaxed 32 placings of 2 pairs of endings, and has a work of separation of 1.82 J/m² for this one", "LaLuO₃ ends, before relaxing and in one cell of its face, in LaO, O₂ at 0.4 Å, Lu₂O at 0.8 Å, O at 1.0 Å (the cut goes through a plane of La₂O, and leaves it partly filled, with LaO)", "TaAs₂ ends, before relaxing and in one cell of its face, in As, TaAs at 0.4 Å, TaAs at 2.1 Å, As at 2.5 Å"], "other_endings": ["in the same DFT with LaLuO₃ ending in La, O at 0.4 Å, Lu₂O₂ at 1.0 Å, O₂ at 1.3 Å (the cut goes through a plane of La₂O, and leaves it partly filled, with La), which ranks 0.04 J/m² behind: electron barrier 3.89 eV, hole barrier 2.67 eV, dipole +2.38 eV and work of separation 1.57 J/m², with a bare ionisation energy of 5.38 eV for LaLuO₃ and Ta–O nearest across (its joined cell's furthest atom, of La, moved 1.09 Å; less sure, for a rearranged bare slab)", "another pair of endings ties with the first, in this ranking or in the potential's alone, so its values could have come first"], "bonding": "shortest distance across 1.92 Å (Ta–O, the film's atom first); contacts within 1.17 times their covalent radii and 0.7 Å of both atoms' shortest: Ta–O 3.9 per nm² at 1.92–1.94 Å, As–Lu 5.2 per nm² at 2.85–3.24 Å, As–La 6.5 per nm² at 2.87–3.56 Å", "structure": {"cell_A": [[8.298, 0.0, 0.0], [4.023, 9.274, 0.0], [0.0, 0.0, 44.8]], "symbols": "La O O O Lu Lu O O O La La O O O Lu Lu O O O La La O O O Lu Lu O O O La La O O O Lu Lu O O O La La O O O Lu Lu O O O La La O O O Lu Lu O O O La La O O O Lu Lu O O O La La O O O Lu Lu O O O La La O O O Lu Lu O O O La La O O O Lu Lu O O O La As As Ta Ta As As As As Ta Ta As As As As Ta Ta As As As As Ta Ta As As As As Ta Ta As As As As Ta Ta As As As As Ta Ta As As As As Ta Ta As As As As Ta Ta As As", "substrate_atoms": 100, "positions_from_the_learned_potential_A": [[10.28, 6.71, 7.3], [3.29, 1.53, 7.68], [8.48, 7.99, 7.73], [9.81, 4.37, 7.48], [3.61, 3.63, 7.91], [7.81, 3.74, 8.1], [5.78, 3.13, 7.95], [11.49, 8.65, 8.05], [3.96, 5.69, 8.5], [5.49, 0.76, 8.46], [1.82, 0.75, 9.09], [9.9, 6.75, 9.59], [7.51, 5.19, 9.51], [8.5, 2.42, 9.52], [7.85, 7.34, 9.76], [3.65, 7.48, 9.83], [3.37, 3.24, 9.99], [3.99, 0.24, 10.17], [5.75, 7.72, 10.26], [9.88, 4.68, 10.62], [5.42, 4.73, 10.58], [11.29, 9.12, 11.06], [3.42, 5.97, 11.44], [5.84, 2.6, 11.57], [7.87, 1.83, 11.6], [3.81, 1.82, 11.65], [1.71, 1.2, 11.78], [8.21, 7.01, 11.91], [8.6, 3.81, 12.37], [6.05, 8.28, 12.7], [10.08, 8.23, 12.81], [5.84, 5.3, 12.88], [3.5, 3.4, 13.18], [4.28, 0.47, 13.27], [3.77, 5.56, 13.5], [7.92, 5.56, 13.5], [7.54, 1.38, 13.74], [4.04, 7.72, 13.82], [10.0, 5.82, 14.13], [5.76, 2.9, 14.2], [1.5, 2.85, 14.3], [7.25, 7.29, 14.69], [7.54, 4.18, 15.13], [1.82, 0.66, 15.19], [7.92, 9.27, 15.36], [12.07, 9.27, 15.36], [10.0, 8.62, 15.53], [4.28, 5.1, 15.58], [4.57, 1.98, 16.03], [10.32, 6.43, 16.41], [6.06, 6.38, 16.52], [1.82, 3.45, 16.59], [7.78, 1.55, 16.89], [4.28, 7.89, 16.98], [8.05, 3.71, 17.21], [3.9, 3.71, 17.21], [7.54, 8.8, 17.45], [8.31, 5.87, 17.53], [5.98, 3.97, 17.84], [1.73, 1.04, 17.91], [5.77, 0.99, 18.01], [3.23, 5.44, 18.4], [3.52, 2.32, 18.84], [10.11, 8.07, 18.9], [3.9, 7.42, 19.07], [8.05, 7.42, 19.07], [5.98, 6.76, 19.23], [8.55, 3.24, 19.29], [0.54, 0.13, 19.74], [6.38, 4.6, 20.14], [2.02, 4.52, 20.18], [6.1, 1.55, 20.35], [7.77, 9.01, 20.55], [8.56, 6.03, 20.68], [3.99, 1.88, 20.91], [8.21, 1.84, 20.97], [3.36, 6.93, 21.06], [4.34, 4.01, 21.14], [1.97, 2.12, 21.64], [10.02, 8.52, 21.55], [5.92, 8.36, 21.84], [7.59, 3.62, 22.11], [7.55, 0.68, 22.74], [6.14, 6.01, 22.51], [8.32, 5.6, 22.83], [3.94, 5.58, 22.58], [10.27, 4.77, 22.74], [4.42, 1.47, 23.12], [8.35, 7.73, 23.07], [2.39, 2.82, 23.95], [6.22, 2.79, 23.78], [2.02, 0.2, 23.99], [4.15, 7.34, 23.79], [4.42, 4.25, 24.22], [12.23, 9.24, 24.66], [8.12, 9.15, 24.54], [8.24, 5.18, 25.08], [7.78, 2.07, 25.33], [10.17, 8.7, 25.27], [5.75, 6.22, 24.98], [8.37, 1.77, 37.5], [3.63, 2.04, 37.2], [7.38, 4.04, 36.86], [3.18, 4.06, 35.53], [8.25, 9.18, 35.31], [8.95, 3.33, 34.91], [2.96, 2.31, 33.45], [9.01, 8.84, 33.01], [8.73, 1.59, 32.88], [4.55, 1.59, 31.41], [8.32, 3.62, 31.21], [2.03, 0.87, 30.85], [8.37, 9.15, 29.35], [9.07, 3.29, 28.81], [3.17, 2.24, 28.81], [8.55, 5.28, 27.0], [1.56, 1.06, 27.13], [4.77, 1.6, 26.81], [11.05, 7.95, 37.5], [6.31, 8.22, 37.2], [6.03, 0.95, 36.86], [1.84, 0.97, 35.53], [6.91, 6.08, 35.31], [7.61, 0.24, 34.91], [5.64, 8.5, 33.45], [7.67, 5.75, 33.01], [11.41, 7.77, 32.88], [7.25, 7.77, 31.38], [6.95, 0.53, 31.25], [4.7, 7.04, 30.86], [7.01, 6.0, 29.29], [7.71, 0.2, 28.95], [5.83, 8.39, 28.85], [7.35, 2.12, 27.24], [4.08, 7.35, 27.15], [7.54, 7.68, 26.91], [9.71, 4.86, 37.5], [4.97, 5.13, 37.2], [8.72, 7.13, 36.86], [4.52, 7.15, 35.53], [5.57, 2.99, 35.31], [10.29, 6.42, 34.91], [4.3, 5.41, 33.45], [6.33, 2.66, 33.01], [10.07, 4.68, 32.88], [5.91, 4.68, 31.38], [9.65, 6.7, 31.2], [3.36, 3.97, 30.86], [5.7, 2.93, 29.38], [10.32, 6.38, 28.8], [4.43, 5.3, 28.81], [9.98, 8.52, 27.22], [2.73, 4.23, 27.07], [6.15, 4.35, 27.1]], "relaxed_positions_A": [[10.28, 6.71, 7.3], [3.29, 1.53, 7.68], [8.48, 7.99, 7.73], [9.81, 4.37, 7.48], [3.61, 3.63, 7.91], [7.81, 3.74, 8.1], [5.78, 3.13, 7.95], [11.49, 8.65, 8.05], [3.96, 5.69, 8.5], [5.49, 0.76, 8.46], [1.82, 0.75, 9.09], [9.9, 6.75, 9.59], [7.51, 5.19, 9.51], [8.5, 2.42, 9.52], [7.85, 7.34, 9.76], [3.65, 7.48, 9.83], [3.37, 3.24, 9.99], [3.99, 0.24, 10.17], [5.75, 7.72, 10.26], [9.88, 4.68, 10.62], [5.42, 4.73, 10.58], [11.29, 9.12, 11.06], [3.42, 5.97, 11.44], [5.84, 2.6, 11.57], [7.87, 1.83, 11.6], [3.81, 1.82, 11.65], [1.71, 1.2, 11.78], [8.21, 7.01, 11.91], [8.6, 3.81, 12.37], [6.05, 8.28, 12.7], [10.08, 8.23, 12.81], [5.84, 5.3, 12.88], [3.5, 3.4, 13.18], [4.28, 0.47, 13.27], [3.77, 5.56, 13.5], [7.92, 5.56, 13.5], [7.54, 1.38, 13.74], [4.04, 7.72, 13.82], [10.0, 5.82, 14.13], [5.76, 2.9, 14.2], [1.5, 2.85, 14.3], [7.25, 7.29, 14.69], [7.54, 4.18, 15.13], [1.82, 0.66, 15.19], [7.92, 9.27, 15.36], [12.07, 9.27, 15.36], [10.0, 8.62, 15.53], [4.28, 5.1, 15.58], [4.57, 1.98, 16.03], [10.32, 6.43, 16.41], [6.06, 6.38, 16.52], [1.82, 3.45, 16.59], [7.78, 1.55, 16.89], [4.28, 7.89, 16.98], [8.05, 3.71, 17.21], [3.9, 3.71, 17.21], [7.54, 8.8, 17.45], [8.31, 5.87, 17.53], [5.98, 3.97, 17.84], [1.73, 1.04, 17.91], [5.77, 0.99, 18.01], [3.23, 5.44, 18.4], [3.52, 2.32, 18.84], [10.11, 8.07, 18.9], [3.9, 7.42, 19.07], [8.05, 7.42, 19.07], [5.98, 6.76, 19.23], [8.55, 3.24, 19.29], [0.54, 0.13, 19.74], [6.36, 4.58, 20.14], [2.02, 4.52, 20.16], [6.09, 1.57, 20.36], [7.77, 9.0, 20.54], [8.55, 6.04, 20.69], [3.99, 1.87, 20.91], [8.21, 1.85, 20.98], [3.38, 6.92, 21.05], [4.33, 3.99, 21.15], [1.97, 2.04, 21.66], [10.03, 8.5, 21.55], [5.89, 8.37, 21.8], [7.59, 3.61, 22.13], [7.61, 0.65, 22.7], [6.13, 6.0, 22.53], [8.32, 5.59, 22.81], [3.92, 5.57, 22.58], [10.26, 4.75, 22.7], [4.43, 1.43, 23.1], [8.43, 7.69, 23.1], [2.39, 2.83, 23.92], [6.16, 2.82, 23.81], [2.02, -0.04, 24.02], [4.03, 7.31, 23.79], [4.34, 4.21, 24.2], [12.22, 9.23, 24.62], [8.14, 9.14, 24.53], [8.3, 5.18, 25.07], [7.74, 2.02, 25.35], [10.19, 8.78, 25.34], [5.76, 6.36, 24.94], [8.38, 1.83, 37.57], [3.64, 2.1, 37.26], [7.39, 4.1, 36.92], [3.19, 4.12, 35.6], [8.26, 9.24, 35.37], [8.96, 3.39, 34.98], [2.97, 2.37, 33.52], [9.02, 8.9, 33.07], [8.74, 1.65, 32.94], [4.57, 1.65, 31.46], [8.33, 3.68, 31.27], [2.04, 0.93, 30.92], [8.39, 9.21, 29.39], [9.09, 3.29, 28.88], [3.18, 2.28, 28.89], [8.5, 5.29, 26.97], [1.62, 1.15, 27.09], [4.71, 1.67, 26.79], [11.06, 8.01, 37.57], [6.32, 8.28, 37.26], [6.04, 1.01, 36.92], [1.85, 1.03, 35.6], [6.92, 6.15, 35.37], [7.62, 0.3, 34.98], [5.65, 8.56, 33.52], [7.68, 5.81, 33.07], [11.42, 7.83, 32.94], [7.26, 7.83, 31.43], [6.96, 0.59, 31.3], [4.72, 7.11, 30.9], [7.02, 6.07, 29.32], [7.73, 0.26, 28.96], [5.85, 8.48, 28.9], [7.36, 2.22, 27.25], [4.12, 7.45, 27.17], [7.52, 7.72, 26.93], [9.72, 4.92, 37.57], [4.98, 5.19, 37.26], [8.73, 7.19, 36.92], [4.53, 7.22, 35.6], [5.58, 3.05, 35.37], [10.3, 6.48, 34.98], [4.31, 5.47, 33.52], [6.34, 2.72, 33.07], [10.08, 4.74, 32.94], [5.92, 4.74, 31.42], [9.65, 6.74, 31.26], [3.38, 4.03, 30.92], [5.7, 3.01, 29.39], [10.36, 6.43, 28.83], [4.46, 5.38, 28.86], [9.95, 8.57, 27.25], [2.73, 4.26, 27.17], [6.09, 4.43, 27.04]], "largest_force_eV_per_A": 0.038}, "notes_on_the_results": {"warnings": ["LaLuO₃'s bare levels, and so the dipole, are those of its partly filled plane, and may be far from a real surface's. So may the line-up, where the crystals hardly bond.", "TaAs₂ has few states at its Fermi level, which its faces, strain or doping can therefore move, and it's calculated without spin–orbit coupling."]}, "run_times": ["structure search with the learned potential PET-MAD and D3 (154 atoms): 489 s on 16 vCPUs (AMD EPYC).", "r²SCAN+rVV10 potentials and edges of a bulk crystal in our DFT code (20 atoms): 13 s on 16 vCPUs (AMD EPYC).", "HSE06 band edges of a bulk crystal in our DFT code (20 atoms): 108 s on 60 vCPUs (AMD EPYC).", "r²SCAN+rVV10 relaxation of a slab in our DFT code, 6 runs (100 to 154 atoms): 346 to 3,752 s each on 16 vCPUs (AMD EPYC).", "r²SCAN+rVV10 single point of a slab in our DFT code, 4 runs (100 to 154 atoms): 318 to 5,091 s each on 60 vCPUs (AMD EPYC, Intel Xeon).", "r²SCAN+rVV10 relaxation of a slab in our DFT code (54 atoms): 68 s on 16 vCPUs (AMD EPYC).", "r²SCAN+rVV10 single point of a slab in our DFT code (54 atoms): 378 s on 16 vCPUs (Intel Xeon)."]}